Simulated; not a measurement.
{"reaction": "Pt(CH3)3Cp + HCl → Pt(CH3)2CpCl + CH4", "what": "Protolysis in the gas: the Cl of HCl takes the place of CH3 on Pt, and that leaves with its H.", "abbreviations": {"Cp": "cyclopentadienyl, C5H5"}, "about": "One reaction of two uncharged molecules in the gas. The first is a precursor for atomic layer or chemical vapour deposition, a fragment of one or the product of its earlier exchanges, and the other a co-reactant, etchant, by-product or radical that it may meet. Such reactions run where doses overlap, and are only analogues of those on a surface. The reaction was listed by rule, so the same pair may react faster in another way, and its molecules may never have been made. Each is taken as a monomer, though some, such as BH3 and many of Al's, dimerise. Formulas show which atoms are joined, and no multiple bonds.", "method": {"program": "PySCF 2.15.1, in Gaussian basis sets with density fitting. Elements beyond Kr have scalar-relativistic core potentials, and lighter ones no relativity.", "search": "The learned potential OrbMol-v2 searched each molecule's shapes, conformers and spins. It sought the path from random guesses with the bonds half made, and by drawing the free molecules together, and followed each saddle down on both sides. Isomers of one complex are taken to interconvert freely.", "structures": "The lowest few forms of each molecule and the lowest path's saddles were relaxed in ωB97X-D3(BJ), in def2-TZVP with def2-SVP on C and H. So were that path's intermediates, and the reactants' complex and the deepest one where the potential binds them by over 34 kJ/mol, in one whole spin. That functional also gave the harmonic vibrations (by finite differences), the dipoles, the Mayer bond orders and the Hirshfeld charges, whose free atoms are spherical, spin-restricted Hartree–Fock ones.", "energies": "Single points on those structures in def2-TZVPD, with no counterpoise correction. ωB97M-V is the main method, and each molecule has the spin that is lowest in it. Open shells are unrestricted, and so is a singlet saddle, pair's complex or molecule with a partly filled d shell, where ωB97X-D3(BJ) finds that lower. Those states were tested for stability only in that functional, from which the others start. The d⁰ molecules of Cr, Ru and Os were tested too, unless a doubt says otherwise, but are taken as open shells only where all four functionals prefer that by 8 kJ/mol or more, since exact exchange favours it. Other singlet molecules are restricted and untested. r²SCAN has no exact exchange, and usually puts barriers too low. Spin–orbit coupling is left out, but for the levels of free O, OH and halogen atoms, which are from separate first-order PBE0 runs in our DFT code.", "thermal_terms": "Ideal gases at 1 bar, of rigid rotors with unscaled harmonic vibrations, each in one conformer. The entropy of modes under about 100 cm⁻¹ is damped by Grimme's formula. All the methods share these terms.", "rates": "Transition-state theory from the free reactants over each saddle, with Eckart's tunnelling. That is in series with their meeting, as hard spheres 5 Å across, and with the products' parting, by detailed balance with such a meeting (or for a single product, with its falling apart at kT/h). They're forward rates, in the limit of high pressure, with any complex in a steady state. An error of 10 kJ/mol changes one eightfold at 300 °C. The shared entropies' error can be tenfold too, and isn't in the spread."}, "known_errors": ["Against measurements on small molecules, ωB97M-V missed three of our five marks. Its reaction enthalpies are off by 7 kJ/mol on average (8%) in 27 cases with no transition metal, which passed, and by 20 (24%) in 14 with one, which missed. Its 16 rates of abstraction are off threefold on average, which passed. Its 12 other rates are off twentyfold, and their changes between like cases by 106%, which missed. The worst are its only two of transition metals: Ti(NMe2)4 with NH3 is ten million times too slow, for no known reason, and Fe(CO)4 with H2, which changes spin, 20,000 times too fast. Its 20 activation energies are off by 7 kJ/mol (42%), which missed. In that order CCSD(T), which lacks that Ti case, is off by 6%, 16%, elevenfold, eightfold and 21%. Four more cases have no calculated rate. Nearly all the rates are of silanes and germanes, and none is of Mo, W, Ru, Rh or Ir, nor of an exchange between centres, a silylation, an addition to an oxo or a transfer of O.", "In 47 random cases with a rate, most of them small, a separate search from other random starts gave one over ten times higher in 1 (2%), by 300,000 times, and over ten times lower in 2.", "DFT refines only the potential's lowest saddle for a stage, unless that fails. "], "molecules": {"Pt(CH3)3Cp": {"spin": "singlet", "reacting_bonds": ["Pt–C 2.05 Å, order 0.94"], "charges_e": ["Pt +0.49"], "dipole_D": 1.34, "symmetry_number": 1}, "HCl": {"spin": "singlet", "reacting_bonds": ["H–Cl 1.28 Å, order 0.99"], "dipole_D": 1.26, "symmetry_number": 1}, "Pt(CH3)2CpCl": {"spin": "singlet", "reacting_bonds": ["Pt–Cl 2.31 Å, order 0.82"], "charges_e": ["Pt +0.49"], "dipole_D": 5.12, "symmetry_number": 1}, "CH4": {"spin": "singlet", "reacting_bonds": ["H–C 1.10 Å, order 1.00"], "dipole_D": 0.0, "symmetry_number": 12}}, "reaction_enthalpy_at_298_K_kJ_mol": {"ωB97M-V": -70.3, "PW6B95-D3(BJ)": -76.9, "PBE0-D3(BJ)": -71.7, "r²SCAN-D4": -75.8, "range": "6.6 kJ/mol, 9% of their mean size", "signs": "agree"}, "of_which_zero_point_kJ_mol": 7.7, "reaction_entropy_at_298_K_J_mol_K": -17.7, "ωB97M-V_reaction_free_energy_at_1_bar_kJ_mol": {"100 °C": -63.9, "200 °C": -62.4, "300 °C": -60.7, "400 °C": -58.9}, "paths": [{"whole_spin": "singlet", "tries": 288, "path": "The lowest found. A lower one may exist.", "stages": [{"imaginary_mode_cm-1": "379i", "enthalpy_over_the_free_reactants_at_298_K_kJ_mol": {"ωB97M-V": 117.1, "PW6B95-D3(BJ)": 113.9, "PBE0-D3(BJ)": 107.7, "r²SCAN-D4": 103.2, "range": "13.9 kJ/mol, 13% of their mean size", "signs": "agree"}, "of_which_zero_point_kJ_mol": 4.7, "entropy_at_298_K_J_mol_K": -156.5, "parting": ["Pt–C 2.29 Å, order 0.52", "H–Cl 1.93 Å, order 0.33"], "forming": ["Pt–Cl 3.33 Å, order 0.16", "H–C 1.26 Å, order 0.53"], "other_bonds_between_the_two": ["Pt–H 1.90 Å, order 0.16"], "charge_on_the_first_reactants_atoms_e": 0.5, "structure_Å": "Pt 0.00 0.00 0.00; C 0.88 1.45 1.55; H 1.91 1.64 1.24; H 0.82 1.48 2.65; H 0.20 2.22 1.18; C 0.79 1.34 -1.35; H 1.82 1.62 -1.08; H 0.80 0.89 -2.35; H 0.16 2.24 -1.35; C 1.81 -0.94 -0.24; H 1.84 -1.72 0.52; H 2.64 -0.24 -0.08; H 1.88 -1.35 -1.26; C -1.23 -1.93 0.01; H -0.73 -2.87 0.20; C -1.83 -1.12 0.98; H -1.83 -1.33 2.05; C -2.33 0.08 0.34; H -2.86 0.90 0.84; C -2.04 0.01 -1.03; H -2.27 0.75 -1.79; C -1.25 -1.20 -1.25; H -0.92 -1.57 -2.21; Cl 0.77 -1.27 2.98; H 0.70 0.21 1.76"}, {"imaginary_mode_cm-1": "55i", "enthalpy_over_the_free_reactants_at_298_K_kJ_mol": {"ωB97M-V": 117.7, "PW6B95-D3(BJ)": 114.1, "PBE0-D3(BJ)": 116.4, "r²SCAN-D4": 110.9, "range": "6.8 kJ/mol, 6% of their mean size", "signs": "agree"}, "of_which_zero_point_kJ_mol": 10.9, "entropy_at_298_K_J_mol_K": -150.1, "parting": ["Pt–C 2.48 Å, order 0.37", "H–Cl 2.24 Å, order 0.17"], "forming": ["Pt–Cl 3.28 Å, order 0.23", "H–C 1.16 Å, order 0.71"], "other_bonds_between_the_two": ["Pt–H 1.91 Å, order 0.18"], "charge_on_the_first_reactants_atoms_e": 0.6, "structure_Å": "Pt 0.00 0.00 0.00; C 1.19 0.64 2.08; H 2.16 1.01 1.74; H 1.28 0.20 3.09; H 0.44 1.43 2.12; C 0.78 1.78 -0.67; H 1.85 1.85 -0.45; H 0.64 1.86 -1.76; H 0.24 2.60 -0.17; C 1.70 -0.79 -0.84; H 1.70 -1.84 -0.52; H 2.59 -0.28 -0.45; H 1.66 -0.68 -1.94; C -1.89 -1.42 0.51; H -1.84 -2.13 1.34; C -2.31 -0.02 0.61; H -2.72 0.45 1.50; C -2.11 0.59 -0.63; H -2.31 1.63 -0.89; C -1.41 -0.38 -1.48; H -1.19 -0.24 -2.54; C -1.43 -1.66 -0.77; H -1.00 -2.60 -1.13; Cl 0.72 -2.61 1.85; H 0.95 -0.39 1.61"}], "lowest_complexes_found": [{"what": "an intermediate that of the reacting bonds has only the old Pt–C and the new H–C", "enthalpy_over_the_free_reactants_at_298_K_kJ_mol": {"ωB97M-V": 120.2, "PBE0-D3(BJ)": 118.1, "r²SCAN-D4": 113.6, "range": "6.6 kJ/mol, 6% of their mean size", "signs": "agree"}, "entropy_at_298_K_J_mol_K": -137.8, "parting": ["Pt–C 2.45 Å, order 0.39", "H–Cl 2.23 Å, order 0.19"], "forming": ["Pt–Cl 3.34 Å, order 0.20", "H–C 1.17 Å, order 0.69"], "other_bonds_between_the_two": ["Pt–H 1.90 Å, order 0.18"], "charge_on_the_first_reactants_atoms_e": 0.6}]}], "rates": {"°C": [100, 200, 300, 400], "log10_rate_constant_cm3_per_molecule_and_s": {"ωB97M-V": [-31.1, -27.5, -25.1, -23.3], "PW6B95-D3(BJ)": [-30.7, -27.1, -24.8, -23.1], "PBE0-D3(BJ)": [-30.6, -27.0, -24.6, -23.0], "r²SCAN-D4": [-29.8, -26.4, -24.1, -22.6], "range": [1.3, 1.1, 1.0, 0.7]}, "ωB97M-V_log10_chance_per_collision": [-21.7, -18.1, -15.7, -14.1], "ωB97M-V_limited_at_300_°C_by": "a saddle", "ωB97M-V_tunnelling_factor_at_the_highest_saddle": [1.1, 1.1, 1.0, 1.0]}, "notes_on_the_results": {"doubts": ["A complex didn't converge in PW6B95-D3(BJ)."]}, "run_times": ["search over shapes, conformers and spins, with the learned potential OrbMol-v2, 4 runs (2 to 23 atoms): 9 to 211 s each on 4 vCPUs (AMD EPYC, Intel Xeon).", "ωB97X-D3(BJ) relaxations and vibrations, and single points in four functionals, in PySCF, 2 runs (20 to 23 atoms): 1,538 to 1,738 s each on 8 vCPUs (AMD EPYC).", "ωB97X-D3(BJ) relaxations and vibrations, and single points in four functionals, in PySCF, 2 runs (2 to 5 atoms): 8 to 15 s each on 4 vCPUs (AMD EPYC).", "search for a reaction's path, with the learned potential OrbMol-v2, 2 runs (25 atoms): 684 to 2,647 s each on 16 vCPUs (AMD EPYC, Intel Xeon).", "ωB97X-D3(BJ) saddle search and vibrations, and single points in four functionals, in PySCF, 2 runs (25 atoms): 2,884 to 2,911 s each on 8 vCPUs (Intel Xeon).", "ωB97X-D3(BJ) relaxation of a complex, its vibrations, and single points in four functionals, in PySCF (25 atoms): 6,098 s on 8 vCPUs (Intel Xeon)."]}